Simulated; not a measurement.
{"material": "Fd-3m LaPt₂(110) on Cc Ga₂Se₃(010)", "family": "metals on semiconductors and insulators", "design": {"substrate": "Ga2Se3", "film": "LaPt2", "fit": 1}, "method": "One abrupt interface between two stoichiometric slabs in vacuum, at 0 K, with the film strained to the substrate. The bulk runs that line the slabs up are on that build too, but HSE06's edges are from an earlier one, and keep the places that they have there against the middle of r²SCAN+rVV10's gap. Indices are on the axes of each space group's standard setting. Each crystal was relaxed beforehand in r²SCAN+rVV10 in VASP. The learned potential PET-MAD ranked its faces and endings, and with D3 chose the arrangement, and but for magnetic metals and some other magnets set the film's thinning and inner displacements and each slab's far face, which DFT holds as they are. On earlier builds of our DFT code (PAW, 480 eV, dipole correction), r²SCAN+rVV10 first relaxed up to 6 Å on each side of the interface, and the same atoms of each slab alone, for up to three pairs of endings. The values are those of the pair with the highest work of separation less the cost of its two cuts, which is the potential's less what the bare slabs gain in DFT. Band edges are those of the unstrained bulk crystals in HSE06, plus any spin–orbit shift, lined up by the atoms' potentials in each slab's middle, and followed to the interface along any field there. The spin–orbit shifts of Ga₂Se₃ are from r²SCAN in VASP.", "check_against_measurements": {"summary": "The barriers were compared with published measurements on 249 pairs, whatever face was measured and with a pair's two barriers related by its measured gap, and were 0.45 eV off for electrons and 0.53 for holes (root mean square), with the largest misses on wide gaps. Their differences between two substrates under one metal beat predicting none, though for electrons only narrowly without the gaps of over 5 eV, but those between two metals on one substrate didn't: they were 0.44 eV off against 0.38, though 70% of those measured at 0.2 eV or more had the right sign. The works were compared with those of 62 pairs, mostly from liquid drops on ceramics or glass and then raised by 28% (the median by which the solid metals' calculated surface energies exceed their liquids' measured surface tensions), and were 0.76 J/m² too high on average, most of all on nitrides, SiC and diamond, and their differences were worse than predicting none (1.04 against 0.54 J/m²). The dipole is unchecked. Where two metals' barriers were calculated to differ by 0.65 eV or more, the measured difference was typically a third of that, so a ranking of metals is the calculation's, and may not hold in real contacts. The 25 electron barriers that were calculated at 0.6 eV or less, with 1.5 eV or more for holes, were 0.5 eV too low on average. About a fifth of the library was added after this comparison: most of its magnets, ordered alloys and semimetals, every crystal of over 24 atoms, and those with Pr, Nd or a noble gas. Eleven electron barriers with those metals, seven of them Cr's, were then 0.77 eV off, or 0.43 without Cr on BN, which was 2.2 eV too low. Three more were stopped unfinished.", "properties": {"electron barrier": {"bar": "missed, with an error in a change of substrate of 0.63 eV, against a bar of 0.40 and 1.31 for predicting no change", "least_change_taken_as_resolved": "0.65 eV"}, "hole barrier": {"bar": "missed, with an error in a change of substrate of 0.80 eV, against a bar of 0.40 and 1.71 for predicting no change", "least_change_taken_as_resolved": "0.8 eV"}}, "failed": {"a barrier's change between two metals on one substrate": "an error of 0.44 eV, against a bar of 0.40 and 0.38 for predicting no change", "work of separation": "an error in a change of 1.04 J/m², against a bar of 0.45 and 0.54 for predicting no change"}}, "known_limit": "Against measurements of liquid metals on crystals with a gap, this method's works of separation did worse than predicting no change. They are those of ideal, clean faces, and can be many times the measured ones, above all on diamond, SiC and nitrides. Our DFT code often warns that a k-mesh, which is shifted off Γ, lacks the crystal's symmetry. For 107 bulk crystals with that warning, the HSE06 gaps were within 0.1 eV of VASP's. Its effect on the slabs is untested.", "warnings": ["Nothing tests how far the two crystals would react in time, or whether this interface could be grown. Other faces, endings or oxygen contents can give very different values."], "caution": "Some of these results are doubtful; see the notes after them.", "substrate": {"formula": "Ga2Se3", "space_group": "Cc", "lattice_lengths_A": [6.68, 11.665, 6.658], "face": "(010)", "cells_in_the_ending": 1, "outer_planes_before_relaxing": "GaSe₂, Ga₂Se₂ at 2.0 Å", "on_the_relaxed_bare_face": "each element's outermost atom lies at a depth of 0.0 Å for Se and 0.6 Å for Ga", "hse06_gap_eV": 2.06, "r2scan_rvv10_gap_without_spin_orbit_coupling_eV": 1.61, "spin_orbit_coupling_included": true, "bare_ionisation_energy_eV": 5.8, "bare_electron_affinity_eV": 3.74}, "film": {"formula": "LaPt2", "space_group": "Fd-3m", "lattice_lengths_A": [7.801, 7.801, 7.801], "face": "(110)", "cells_in_the_ending": 1, "outer_planes_before_relaxing": "La₂Pt₂, Pt₂ at 1.4 Å, La₂Pt₂ at 2.8 Å", "on_the_relaxed_bare_face": "each element's outermost atom lies at a depth of 0.0 Å for La and 0.5 Å for Pt", "note": "The lattice lengths are the unstrained crystal's, and the bare levels the strained film's.", "bare_work_function_eV": 2.67}, "fit": "2 cells of LaPt₂(110) on 2 of Ga₂Se₃(010), with [001] along [101], in 84.2 Å² and 140 atoms; the film is strained by −0.3% and −1.8% in the plane and +1.2% along its normal", "values": {"electron_barrier_eV": 0.6, "hole_barrier_eV": 1.46, "work_of_separation_J_per_m2": 2.06, "shortest_distance_across_A": 2.43, "interface_dipole_eV": -1.67}, "standard_errors": {}, "definitions": {"electron_barrier_eV": "The substrate's conduction edge less the Fermi level.", "hole_barrier_eV": "The Fermi level less the substrate's valence edge.", "work_of_separation_J_per_m2": "The energy to part the interface into two relaxed slabs, with the film still strained.", "shortest_distance_across_A": "The shortest distance between an atom of the substrate and one of the film.", "interface_dipole_eV": "How far joining raises the film's levels against the substrate's, from where a common vacuum level puts them."}, "search": ["the learned potential PET-MAD, with D3's dispersion, relaxed 32 placings of 3 pairs of endings, and has a work of separation of 2.12 J/m² for this one", "Ga₂Se₃ ends, before relaxing and in one cell of its face, in GaSe₂, Ga₂Se₂ at 2.0 Å", "LaPt₂ ends, before relaxing and in one cell of its face, in La₂Pt₂, Pt₂ at 1.4 Å, La₂Pt₂ at 2.8 Å"], "other_endings": ["in the same DFT with LaPt₂ ending in Pt, La₂Pt₂ at 1.4 Å, Pt₂ at 2.8 Å (the cut goes through a plane of Pt₂, and leaves it partly filled, with Pt), which ranks 0.17 J/m² behind: electron barrier 0.35 eV, hole barrier 1.71 eV, dipole −0.42 eV and work of separation 1.83 J/m², with a bare work function of 3.67 eV for LaPt₂ and Pt–Ga nearest across (its joined cell's furthest atom, of La, moved 2.84 Å; less sure, for a rearranged joined cell and the start of a reaction or of mixing)", "in the same DFT with LaPt₂ ending in Pt₂, La₂Pt₂ at 1.4 Å, Pt₂ at 2.8 Å, which ranks 0.32 J/m² behind: electron barrier 0.84 eV, hole barrier 1.21 eV, dipole −1.32 eV and work of separation 1.68 J/m², with a bare work function of 3.27 eV for LaPt₂ and Pt–Ga nearest across (its joined cell's furthest atom, of Ga, moved 1.83 Å; less sure, for a rearranged joined cell, a rearranged bare slab and the start of a reaction or of mixing)"], "bonding": "shortest distance across 2.43 Å (Pt–Ga, the film's atom first); contacts within 1.17 times their covalent radii and 0.7 Å of both atoms' shortest: Pt–Ga 3.6 per nm² at 2.43–2.58 Å, Pt–Se 1.2 per nm² at 2.98 Å, La–Se 14.2 per nm² at 3.05–3.21 Å, La–Ga 3.6 per nm² at 3.26–3.66 Å", "structure": {"cell_A": [[4.516, 6.327, 0.0], [-8.8, 6.327, 0.0], [0.0, 0.0, 50.4]], "symbols": "Se Se Ga Se Ga Ga Se Ga Se Se Se Se Ga Se Ga Ga Se Ga Se Se Se Se Ga Se Ga Ga Se Ga Se Se Se Se Ga Se Ga Ga Se Ga Se Se Se Se Ga Se Ga Ga Se Ga Se Se Se Se Ga Se Ga Ga Se Ga Se Se Se Se Ga Se Ga Ga Se Ga Se Se Se Se Ga Se Ga Ga Se Ga Se Se Pt Pt La La Pt Pt Pt Pt La La Pt Pt Pt Pt La La Pt Pt Pt Pt La La Pt Pt Pt Pt La La Pt Pt Pt Pt La La Pt Pt Pt Pt La La Pt Pt Pt Pt La La Pt Pt Pt Pt La La Pt Pt Pt Pt La La Pt Pt", "substrate_atoms": 80, "positions_from_the_learned_potential_A": [[2.2, 5.34, 6.9], [0.12, 2.29, 7.06], [-2.51, 6.4, 7.51], [-5.51, 8.56, 8.89], [-3.2, 9.31, 8.99], [1.28, 6.08, 8.97], [-1.08, 5.41, 9.18], [-6.53, 9.49, 10.92], [2.35, 5.49, 10.99], [0.04, 2.11, 11.01], [-5.43, 8.44, 12.85], [-0.95, 5.5, 12.87], [-3.22, 9.49, 12.91], [2.21, 5.43, 14.73], [-4.25, 12.46, 14.81], [-6.5, 9.3, 14.88], [-0.05, 2.26, 14.95], [-5.48, 6.33, 16.77], [-5.35, 8.66, 16.82], [-1.03, 5.27, 16.84], [2.29, 5.27, 18.68], [0.12, 2.33, 18.7], [-2.15, 6.33, 18.75], [-5.52, 8.59, 20.56], [-3.18, 9.3, 20.64], [1.22, 6.13, 20.71], [-1.12, 5.43, 20.79], [2.25, 3.17, 22.6], [2.38, 5.5, 22.65], [0.04, 2.11, 22.67], [-5.36, 8.39, 24.51], [-1.03, 5.58, 24.5], [-3.16, 9.48, 24.6], [2.07, 5.47, 26.25], [-4.38, 12.39, 26.41], [-6.44, 9.42, 26.4], [0.01, 2.27, 26.32], [-1.85, 9.65, 30.21], [-5.84, 8.72, 28.61], [-1.33, 5.53, 28.71], [-4.46, 5.34, 6.9], [-2.03, 8.62, 7.06], [4.15, 6.4, 7.51], [1.15, 8.56, 8.89], [-1.06, 2.98, 8.99], [-5.38, 6.08, 8.97], [-3.23, 11.74, 9.18], [-4.39, 3.16, 10.92], [-4.31, 5.49, 10.99], [-2.1, 8.44, 11.01], [1.22, 8.44, 12.85], [-7.61, 5.5, 12.87], [-1.08, 3.17, 12.91], [-4.45, 5.43, 14.73], [-2.1, 6.13, 14.81], [0.15, 9.3, 14.88], [-2.19, 8.59, 14.95], [1.18, 6.33, 16.77], [-3.21, 2.33, 16.82], [-3.18, 11.6, 16.84], [-4.36, 5.27, 18.68], [-2.02, 8.66, 18.7], [4.51, 6.33, 18.75], [1.14, 8.59, 20.56], [-1.03, 2.97, 20.64], [-5.43, 6.13, 20.71], [-3.26, 11.75, 20.79], [0.11, 9.49, 22.6], [-4.28, 5.5, 22.65], [-2.11, 8.44, 22.67], [1.2, 8.46, 24.57], [-7.51, 5.47, 24.64], [-1.17, 3.27, 24.44], [-4.48, 5.36, 26.75], [-2.15, 6.07, 26.5], [0.22, 9.28, 26.68], [-2.18, 8.56, 26.69], [2.02, 5.79, 28.79], [1.42, 8.36, 28.61], [-4.06, 12.36, 28.81], [-6.19, 8.29, 43.48], [-1.95, 9.57, 43.5], [-4.46, 10.71, 43.03], [-3.68, 7.15, 43.02], [-6.32, 5.76, 42.19], [0.28, 1.01, 42.2], [-1.85, 9.67, 40.88], [-6.27, 8.15, 40.87], [-4.6, 5.83, 39.62], [-3.53, 12.0, 39.62], [2.54, 4.17, 39.52], [-4.06, 8.91, 39.52], [-6.29, 8.13, 38.16], [-1.83, 9.71, 38.16], [-4.59, 10.51, 36.76], [-3.54, 7.32, 36.77], [-6.32, 5.75, 36.76], [0.28, 1.01, 36.76], [-1.83, 9.71, 35.45], [-6.28, 8.13, 35.39], [-4.49, 5.98, 33.61], [-7.98, 5.77, 34.01], [2.59, 4.2, 34.04], [-4.04, 8.96, 34.04], [-6.17, 8.16, 32.5], [-1.88, 9.64, 32.66], [-5.04, 10.48, 31.02], [-4.08, 6.42, 29.59], [-6.41, 5.69, 31.28], [0.28, 0.93, 31.49], [-1.79, 5.13, 43.48], [2.45, 6.4, 43.5], [-0.06, 7.55, 43.03], [0.72, 3.98, 43.02], [-1.92, 2.59, 42.19], [-4.12, 4.18, 42.2], [2.55, 6.51, 40.88], [-1.87, 4.99, 40.87], [-0.2, 2.67, 39.62], [0.87, 8.84, 39.62], [-1.86, 7.34, 39.52], [0.34, 5.75, 39.52], [-1.89, 4.96, 38.16], [2.57, 6.55, 38.16], [-0.19, 7.35, 36.76], [0.86, 4.16, 36.77], [-1.92, 2.59, 36.76], [-4.12, 4.17, 36.76], [2.58, 6.56, 35.42], [-1.88, 4.98, 35.39], [-0.04, 2.89, 33.65], [-3.57, 2.61, 34.03], [-1.82, 7.37, 34.03], [0.35, 5.81, 34.04], [-1.88, 5.08, 32.5], [2.51, 6.46, 32.61], [-0.06, 6.97, 31.05], [-0.1, 2.79, 29.31], [-1.98, 2.55, 31.49], [-4.13, 4.05, 31.31]], "relaxed_positions_A": [[2.2, 5.34, 6.9], [0.12, 2.29, 7.06], [-2.51, 6.4, 7.51], [-5.51, 8.56, 8.89], [-3.2, 9.31, 8.99], [1.28, 6.08, 8.97], [-1.08, 5.41, 9.18], [-6.53, 9.49, 10.92], [2.35, 5.49, 10.99], [0.04, 2.11, 11.01], [-5.43, 8.44, 12.85], [-0.95, 5.5, 12.87], [-3.22, 9.49, 12.91], [2.21, 5.43, 14.73], [-4.25, 12.46, 14.81], [-6.5, 9.3, 14.88], [-0.05, 2.26, 14.95], [-5.48, 6.33, 16.77], [-5.35, 8.66, 16.82], [-1.03, 5.27, 16.84], [2.29, 5.27, 18.68], [0.12, 2.33, 18.7], [-2.15, 6.33, 18.75], [-5.52, 8.59, 20.56], [-3.18, 9.3, 20.64], [1.22, 6.13, 20.71], [-1.12, 5.43, 20.79], [2.25, 3.17, 22.6], [2.38, 5.5, 22.65], [0.04, 2.11, 22.67], [-5.37, 8.4, 24.51], [-1.04, 5.58, 24.47], [-3.16, 9.49, 24.61], [2.05, 5.48, 26.28], [-4.39, 12.38, 26.42], [-6.44, 9.43, 26.41], [0.02, 2.25, 26.31], [-1.83, 9.71, 30.24], [-5.87, 8.71, 28.61], [-1.27, 5.53, 28.66], [-4.46, 5.34, 6.9], [-2.03, 8.62, 7.06], [4.15, 6.4, 7.51], [1.15, 8.56, 8.89], [-1.06, 2.98, 8.99], [-5.38, 6.08, 8.97], [-3.23, 11.74, 9.18], [-4.39, 3.16, 10.92], [-4.31, 5.49, 10.99], [-2.1, 8.44, 11.01], [1.22, 8.44, 12.85], [-7.61, 5.5, 12.87], [-1.08, 3.17, 12.91], [-4.45, 5.43, 14.73], [-2.1, 6.13, 14.81], [0.15, 9.3, 14.88], [-2.19, 8.59, 14.95], [1.18, 6.33, 16.77], [-3.21, 2.33, 16.82], [-3.18, 11.6, 16.84], [-4.36, 5.27, 18.68], [-2.02, 8.66, 18.7], [4.51, 6.33, 18.75], [1.14, 8.59, 20.56], [-1.03, 2.97, 20.64], [-5.43, 6.13, 20.71], [-3.26, 11.75, 20.79], [0.11, 9.49, 22.6], [-4.28, 5.5, 22.65], [-2.11, 8.44, 22.67], [1.19, 8.46, 24.56], [-7.53, 5.48, 24.62], [-1.17, 3.27, 24.45], [-4.48, 5.37, 26.74], [-2.15, 6.07, 26.48], [0.22, 9.29, 26.7], [-2.18, 8.56, 26.67], [2.05, 5.81, 28.83], [1.41, 8.35, 28.61], [-4.06, 12.33, 28.8], [-6.18, 8.3, 43.47], [-1.94, 9.57, 43.49], [-4.46, 10.72, 43.02], [-3.67, 7.15, 43.01], [-6.32, 5.76, 42.18], [0.28, 1.02, 42.19], [-1.85, 9.68, 40.87], [-6.26, 8.16, 40.86], [-4.59, 5.84, 39.61], [-3.52, 12.01, 39.61], [2.55, 4.18, 39.51], [-4.05, 8.92, 39.51], [-6.28, 8.13, 38.15], [-1.82, 9.72, 38.15], [-4.58, 10.52, 36.76], [-3.53, 7.33, 36.76], [-6.31, 5.76, 36.76], [0.29, 1.01, 36.76], [-1.83, 9.7, 35.45], [-6.26, 8.15, 35.41], [-4.5, 5.97, 33.61], [-7.95, 5.74, 34.02], [2.58, 4.2, 34.02], [-4.04, 8.97, 34.03], [-6.21, 8.15, 32.58], [-1.87, 9.67, 32.68], [-5.08, 10.44, 31.07], [-4.03, 6.44, 29.59], [-6.37, 5.75, 31.27], [0.29, 0.92, 31.51], [-1.78, 5.14, 43.47], [2.46, 6.41, 43.49], [-0.06, 7.55, 43.02], [0.73, 3.99, 43.01], [-1.92, 2.6, 42.18], [-4.12, 4.18, 42.19], [2.55, 6.52, 40.87], [-1.86, 5.0, 40.86], [-0.19, 2.68, 39.61], [0.88, 8.84, 39.61], [-1.85, 7.34, 39.51], [0.35, 5.76, 39.51], [-1.88, 4.97, 38.15], [2.58, 6.55, 38.15], [-0.18, 7.35, 36.76], [0.87, 4.17, 36.76], [-1.91, 2.6, 36.76], [-4.11, 4.18, 36.76], [2.58, 6.56, 35.4], [-1.87, 5.01, 35.41], [-0.08, 2.82, 33.72], [-3.6, 2.62, 34.03], [-1.81, 7.38, 34.01], [0.36, 5.8, 34.01], [-1.89, 5.03, 32.58], [2.54, 6.5, 32.63], [-0.07, 6.94, 31.08], [-0.13, 2.76, 29.32], [-1.98, 2.56, 31.48], [-4.1, 4.08, 31.28]], "largest_force_eV_per_A": 0.017}, "notes_on_the_results": {"warnings": ["The joined cell has rearranged, moving an atom of Ga in Ga₂Se₃ by 3.6 Å and an atom of La in LaPt₂ by 2.5 Å, and another search could end elsewhere.", "The crystals have begun to react or mix, and the values include that. These atoms have lost at least half of their shortest bonds to their own crystal, and are bonded to the other: 1 Ga of Ga₂Se₃ (from Se to Pt), 2 Se of Ga₂Se₃ (from Ga to La) and 2 La of LaPt₂ (from Pt to Se)."]}, "run_times": ["structure search with the learned potential PET-MAD and D3 (140 atoms): 348 s on 16 vCPUs (AMD EPYC).", "r²SCAN+rVV10 potentials and edges of a bulk crystal in our DFT code (10 atoms): 39 s on 16 vCPUs (AMD EPYC).", "HSE06 band edges of a bulk crystal in our DFT code (10 atoms): 19 s on 16 vCPUs (AMD EPYC).", "r²SCAN+rVV10 relaxation of a slab in our DFT code, 6 runs (60 to 140 atoms): 121 to 482 s each on 16 vCPUs (Intel Xeon).", "r²SCAN+rVV10 single point of a slab in our DFT code, 3 runs (140 atoms): 216 to 349 s each on 60 vCPUs (Intel Xeon).", "r²SCAN+rVV10 single point of a slab in our DFT code, 3 runs (60 to 80 atoms): 115 to 403 s each on 16 vCPUs (Intel Xeon).", "r²SCAN+rVV10 relaxation of a slab in our DFT code (60 atoms): 306 s on 16 vCPUs (Intel Xeon).", "r²SCAN+rVV10 single point of a slab in our DFT code (60 atoms): 309 s on 16 vCPUs (Intel Xeon).", "r²SCAN+rVV10 single point of a slab in our DFT code, 3 runs (140 atoms): 236 to 859 s each on 32 vCPUs (AMD EPYC, Intel Xeon).", "r²SCAN+rVV10 single point of a slab in our DFT code, 5 runs (60 to 80 atoms): 160 to 380 s each on 16 vCPUs (AMD EPYC, Intel Xeon).", "potentials and band edges of a bulk crystal in our DFT code, in r²SCAN+rVV10 (10 atoms): 13 s on 16 vCPUs (Intel Xeon).", "r²SCAN+rVV10 relaxation of a slab in our DFT code (60 atoms): 625 s on 8 vCPUs (Intel Xeon).", "HSE06 band edges of Ga₂Se₃, at listed points and over the zone, in our DFT code (10 atoms): 22 s on 16 vCPUs (AMD EPYC)."]}